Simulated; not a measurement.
{"formula": "Ta5S8", "space_group": "P6_3/mmc", "property": "plasma frequency and Fermi velocity", "method": {"name": "r²SCAN", "program": "The DFT code and BoltzTraP2 26.3.1", "known_error": "In our tests on 28 metals, its plasma frequencies missed the measured ones by 13% in the median and were mostly too high, most of all in the magnets Fe and FeSn, at 1.7 and 2.6 times the measured."}, "notes": ["BoltzTraP2 interpolated the bands from 120 irreducible k-points. The sums over the Fermi surface are at 300 K, without spin–orbit coupling. The plasma frequency is Drude's, unscreened. All electrons are taken to have one mean free path λ, which isn't calculated. Correlations that make electrons heavier are left out.", "These are the figures of the magnetic order that is given, and can change much with that order.", "The remaining notes are on the crystal's structure and ground state.", "The magnetic orders were compared without spin–orbit coupling, which is strong on Ta, and can change which is lowest.", "r²SCAN can give a metal moments that are too large, or that the real one lacks, and can choose the wrong order."], "caution": "The crystal's structure or ground state is in some doubt; see the notes after the results.", "values": {"plasma_frequency_eV": 1.33, "rms_fermi_velocity_1e5_m_per_s": 1.88, "resistivity_times_mean_free_path_1e-16_ohm_m2": 66.0, "lowest_plasma_frequency_eV": 1.3, "highest_plasma_frequency_eV": 1.35, "resistivity_times_mean_free_path_along_best_axis_1e-16_ohm_m2": 62.7, "resistivity_times_mean_free_path_along_worst_axis_1e-16_ohm_m2": 73.8, "spin_polarisation_of_current_percent": 7}, "structure": {"cell": {"a": 6.633, "c": 12.581}, "sites": [["Ta", "2a", 0, 0, 0], ["Ta", "2b", 0, 0, 0.25], ["Ta", "6h", 0.4948, 0.9896, 0.25], ["S", "4f", "1/3", "2/3", 0.1233], ["S", "12k", 0.1671, 0.3342, 0.6247]], "relaxed_in": "r²SCAN", "starting_structure": "a guess, made by putting other elements into another crystal's structure, and relaxing or resizing it with learned potentials"}, "ground_state": {"method": "r²SCAN", "program": "dft", "energy_above_hull_meV_per_atom": 0, "magnetic_order": "ferromagnetic"}, "notes_on_the_results": {"notes": ["The plasma frequency is 1.35 eV in the ab plane and 1.30 along c, with a root mean square of 1.33.", "The resistivity times λ is 62.7 × 10⁻¹⁶ Ω m² in the ab plane and 73.8 along c, with a harmonic mean of 66.0.", "The mean plasma frequency is 0.97 eV for the majority spin and 0.91 eV for the minority spin, which add in squares. In these sums the two spins have 0.31 and 0.05 states per eV and atom, with root-mean-square velocities of 1.48 and 3.49 × 10⁵ m/s. With one relaxation time, the current's spin polarisation is 7%, in favour of the majority spin.", "The remaining notes are on the crystal's structure and ground state.", "Only estimates put some other structures of this formula higher, so one may still be lower. They rest partly on a stored DFT result in the DFT code's r²SCAN+rVV10, shifted by a fit to the scale of the DFT code's r²SCAN, and partly on a structure that a learned potential relaxed, and DFT didn't."]}, "run_times": {"this_property": ["r²SCAN single point with band energies, 5 runs (26 atoms, 256 k-points, spin-polarised): from 33 s (bands at 24 k-points) to 2.1 min (bands at 320 k-points) on 16 vCPUs (AMD EPYC), summing to 6.3 min.", "BoltzTraP2, band interpolation and Boltzmann transport, 3 runs (26 atoms, 8 bands): from 3 s (24 irreducible k-points) to 4 s (120 irreducible k-points) on 4 vCPUs (AMD EPYC), summing to 10 s.", "Together these used 1.7 vCPU-hours."]}}